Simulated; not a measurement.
{"property": "wetting of a surface by a metal: the energies of its first pseudomorphic layers", "metal": "Pt", "substrate": "monolayer WSe₂", "series": ["Whole layers on monolayer WSe₂, by the metal", "Whole layers of Pt, by the substrate"], "slab": "It's one free-standing layer. Its cell has 3 atoms.", "method": "Plane-wave PAW DFT, with a dipole correction, a 15×15 k-mesh and 0.15 eV of Gaussian smearing, from which the energies are extrapolated to none. r²SCAN+rVV10 (cutoff 570 eV) chose the structures. PBEsol (420 eV) and rev-vdW-DF2 (420 eV) relaxed those again wherever they give a value, with no wider search. Each of these has its own lattice constant. In the DFT code each final energy had a search for lower electronic states with collinear spins, which doesn't try every magnetic order. There is no spin–orbit, zero-point or thermal term, and no vibrations were calculated. The free atom is in each method's lowest state, which needn't be the real atom's.", "search": "Each layer has one atom in the face's smallest cell. It was relaxed from several symmetric places on each of the lowest stacks so far. Each method then relaxed the best again from a shifted start with no symmetry, while the other places may be saddles. Structures in which the metal tears the sheet weren't searched for, and can lie lower. The face's smallest cell allows nothing with a longer period, such as a slightly denser or looser layer, a dislocation, a ripple, or an alloy or antiferromagnetic order within a layer, any of which could lie lower. The clean face is unreconstructed too, which favours wetting where the real one reconstructs.", "definitions": "A layer's energy is the best stack's with it less the best without it, for each atom, over the unstrained bulk metal. If the first is negative, a whole layer is lower than large islands on this bare surface, so the metal wets it in equilibrium. If it's positive, this pseudomorphic layer alone doesn't wet.", "known_errors": "This method missed our own mark against measurements. In r²SCAN+rVV10 the first layer's sign gave the observed growth in 29 of 35 pairs, and wrongly said 'wets' in 1 and 'does not wet' in 5, while guessing that metals alone are wetted gets 29. Most of the latter misses are cobalt's. Real growth needn't be in equilibrium, and no nitride or carbide was among those pairs. On twelve of their own faces, metals' layers, which should be zero, were within 0.04 eV of it (about 1% of their cohesive energies). The smallest cell can hold a layer that isn't stable. ", "doubts": ["Some of these results are doubtful; see the notes after them."], "layers'_energies_over_the_bulk_metal_eV": {"layer 1": {"r²SCAN+rVV10": 2.55, "PBEsol": 2.54, "rev-vdW-DF2": 2.4}, "layer 2": {"r²SCAN+rVV10": 0.36, "PBEsol": 0.32, "rev-vdW-DF2": 0.28}, "layer 3": {"r²SCAN+rVV10": 0.12, "PBEsol": 0.22, "rev-vdW-DF2": 0.15}}, "agreement_on_the_sign": {"layer 1": "all 3 methods agree", "layer 2": "all 3 methods agree", "layer 3": "all 3 methods agree"}, "first_layer's_change_of_the_surface_energy_J_per_m2": {"r²SCAN+rVV10": 4.33, "PBEsol": 4.39, "rev-vdW-DF2": 4.06}, "first_layer's_binding_against_free_atoms_eV": {"r²SCAN+rVV10": 3.56, "PBEsol": 3.88, "rev-vdW-DF2": 3.51}, "free_atom's_unpaired_electrons": {"r²SCAN+rVV10": 2.0, "PBEsol": 2.0, "rev-vdW-DF2": 2.0}, "bulk_metal_cohesive_energy_eV": {"r²SCAN+rVV10": 6.11, "PBEsol": 6.41, "rev-vdW-DF2": 5.9}, "in_r²SCAN+rVV10": {"surface_cell_ang": [[3.299, 0.0], [1.65, 2.857]], "bulk_metal": "fcc, with a = 3.926 Å", "principal_strains_of_the_layers_percent": {"against its own fcc (111)": [18.9, 18.9]}, "clean_slab": {"highest_filled_and_lowest_empty_level_on_the_mesh_from_the_vacuum_eV": [-5.34, -3.64]}, "with 1 layer": {"neighbours_beneath_from_the_first_layer_up": ["1 Se at 2.36 Å, and straight above Se at a depth of 2.36 Å"], "top_layer's_other_places_over_this_one_eV": {"2 Se at 2.51 Å": 0.14, "3 Se at 2.55 Å, and straight above W at a depth of 3.39 Å": 0.21}, "bader_charges_from_the_first_layer_up_e": [-0.09], "Hirshfeld_moments_from_the_first_layer_up_muB": [0.63], "top_layer's_d_band_centre_within_-10_to_8_eV_of_the_Fermi_level_eV": -1.77, "work_function_eV": 5.19, "atoms_ang": ["Se 1.650 0.948 2.040", "W 0.000 -0.005 3.706", "Se 1.650 0.948 5.368", "Pt 1.650 0.966 7.729"]}, "with 2 layers": {"neighbours_beneath_from_the_first_layer_up": ["1 Se at 2.45 Å, and straight above Se at a depth of 2.45 Å", "3 Pt at 2.59 Å"], "bader_charges_from_the_first_layer_up_e": [0.01, -0.03], "Hirshfeld_moments_from_the_first_layer_up_muB": [0.44, 0.58], "top_layer's_d_band_centre_within_-10_to_8_eV_of_the_Fermi_level_eV": -1.77, "work_function_eV": 5.46, "atoms_ang": ["Se 1.650 0.959 2.036", "W 0.000 0.006 3.699", "Se 1.650 0.958 5.372", "Pt 1.650 0.950 7.825", "Pt 3.299 1.902 9.581"]}, "with 3 layers": {"neighbours_beneath_from_the_first_layer_up": ["1 Se at 2.50 Å, and straight above Se at a depth of 2.50 Å", "1 Pt at 2.60 Å and 2 Pt at 2.61 Å", "3 Pt at 2.57 Å, and straight above W at a depth of 7.67 Å"], "bader_charges_from_the_first_layer_up_e": [-0.09, 0.16, -0.09], "Hirshfeld_moments_from_the_first_layer_up_muB": [0.0, 0.0, 0.0], "top_layer's_d_band_centre_within_-10_to_8_eV_of_the_Fermi_level_eV": -2.07, "work_function_eV": 4.9, "atoms_ang": ["Se 1.650 0.979 2.040", "W 0.000 0.026 3.705", "Se 1.650 0.978 5.378", "Pt 1.650 0.928 7.877", "Pt 3.299 1.885 9.656", "Pt 4.949 2.835 11.377"]}}, "notes_on_the_results": {"doubts": ["The program questioned the state or energy of the free atom in PBEsol (fractionally_occupied_shell) and the free atom in rev-vdW-DF2 (fractionally_occupied_shell)."]}, "run_times": ["r²SCAN+rVV10 scan of a sheet's lattice constant in the DFT code (3 atoms): 15 s on 8 vCPUs (AMD EPYC).", "r²SCAN+rVV10 relaxation of a clean slab (3 atoms): 20 s on 16 vCPUs (AMD EPYC).", "r²SCAN+rVV10 relaxation of whole layers, with the search for lower states, in the DFT code, 31 runs (4 to 6 atoms): 73 to 624 s each on 8 vCPUs (AMD EPYC, Intel Xeon).", "r²SCAN+rVV10 relaxation of whole layers from a shifted start, with no symmetry, in the DFT code, 3 runs (4 to 6 atoms): 32 to 159 s each on 8 vCPUs (AMD EPYC).", "PBEsol scan of a sheet's lattice constant in the DFT code (3 atoms): 18 s on 8 vCPUs (AMD EPYC).", "PBEsol relaxation of a clean slab (3 atoms): 4 s on 16 vCPUs (AMD EPYC).", "PBEsol relaxation of whole layers, with the search for lower states, in the DFT code, 3 runs (4 to 6 atoms): 45 to 51 s each on 8 vCPUs (AMD EPYC).", "PBEsol relaxation of whole layers from a shifted start, with no symmetry, in the DFT code, 3 runs (4 to 6 atoms): 22 to 41 s each on 8 vCPUs (AMD EPYC).", "rev-vdW-DF2 scan of a sheet's lattice constant in the DFT code (3 atoms): 22 s on 8 vCPUs (AMD EPYC).", "rev-vdW-DF2 relaxation of a clean slab (3 atoms): 6 s on 16 vCPUs (AMD EPYC).", "rev-vdW-DF2 relaxation of whole layers, with the search for lower states, in the DFT code, 3 runs (4 to 6 atoms): 49 to 63 s each on 8 vCPUs (AMD EPYC).", "rev-vdW-DF2 relaxation of whole layers from a shifted start, with no symmetry, in the DFT code, 3 runs (4 to 6 atoms): 18 to 50 s each on 8 vCPUs (AMD EPYC).", "r²SCAN+rVV10 single point of a clean slab, with the search for lower states, in the DFT code (3 atoms): 24 s on 16 vCPUs (AMD EPYC).", "r²SCAN+rVV10 states of a free atom in the DFT code (1 atoms): 323 s on 8 vCPUs (AMD EPYC).", "r²SCAN+rVV10 relaxation of a bulk metal in the DFT code (1 atoms): 10 s on 8 vCPUs (AMD EPYC).", "PBEsol single point of a clean slab, with the search for lower states, in the DFT code (3 atoms): 12 s on 16 vCPUs (AMD EPYC).", "PBEsol states of a free atom in the DFT code (1 atoms): 16 s on 8 vCPUs (AMD EPYC).", "PBEsol relaxation of a bulk metal in the DFT code (1 atoms): 7 s on 8 vCPUs (AMD EPYC).", "rev-vdW-DF2 single point of a clean slab, with the search for lower states, in the DFT code (3 atoms): 13 s on 16 vCPUs (AMD EPYC).", "rev-vdW-DF2 states of a free atom in the DFT code (1 atoms): 41 s on 8 vCPUs (AMD EPYC).", "rev-vdW-DF2 relaxation of a bulk metal in the DFT code (1 atoms): 9 s on 8 vCPUs (AMD EPYC)."]}